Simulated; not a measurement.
{"material": "Fm-3m YSe(100) on I4₁/a BaWO₄(001)", "family": "metals on semiconductors and insulators", "design": {"substrate": "BaWO4", "film": "YSe", "fit": 1}, "method": "One abrupt interface between two stoichiometric slabs in vacuum, at 0 K, with the film strained to the substrate. Indices are on the axes of each space group's standard setting. Each crystal was relaxed beforehand in r²SCAN+rVV10 in VASP. The learned potential PET-MAD ranked its faces and endings, and with D3 chose the arrangement, and but for magnetic metals and some other magnets set the film's thinning and inner displacements and each slab's far face, which DFT holds as they are. r²SCAN+rVV10 in our DFT code (PAW, 480 eV, dipole correction) relaxed up to 6 Å on each side of the interface, and the same atoms of each slab alone, for up to three pairs of endings. The values are those of the pair with the highest work of separation less the cost of its two cuts, which is the potential's less what the bare slabs gain in DFT. Band edges are those of the unstrained bulk crystals in HSE06, plus any spin–orbit shift from r²SCAN in VASP, lined up by the atoms' potentials in each slab's middle, and followed to the interface along any field there.", "check_against_measurements": {"summary": "The barriers were compared with published measurements on 249 pairs, whatever face was measured and with a pair's two barriers related by its measured gap, and were 0.45 eV off for electrons and 0.53 for holes (root mean square), with the largest misses on wide gaps. Their differences between two substrates under one metal beat predicting none, though for electrons only narrowly without the gaps of over 5 eV, but those between two metals on one substrate didn't: they were 0.44 eV off against 0.38, though 70% of those measured at 0.2 eV or more had the right sign. The works were compared with those of 62 pairs, mostly from liquid drops on ceramics or glass and then raised by 28% (the median by which the solid metals' calculated surface energies exceed their liquids' measured surface tensions), and were 0.76 J/m² too high on average, most of all on nitrides, SiC and diamond, and their differences were worse than predicting none (1.04 against 0.54 J/m²). The dipole is unchecked. Where two metals' barriers were calculated to differ by 0.65 eV or more, the measured difference was typically a third of that, so a ranking of metals is the calculation's, and may not hold in real contacts. The 25 electron barriers that were calculated at 0.6 eV or less, with 1.5 eV or more for holes, were 0.5 eV too low on average. About a fifth of the library was added after this comparison: most of its magnets, ordered alloys and semimetals, every crystal of over 24 atoms, and those with Pr, Nd or a noble gas. Eleven electron barriers with those metals, seven of them Cr's, were then 0.77 eV off, or 0.43 without Cr on BN, which was 2.2 eV too low. Three more were stopped unfinished.", "properties": {"electron barrier": {"bar": "missed, with an error in a change of substrate of 0.63 eV, against a bar of 0.40 and 1.31 for predicting no change", "least_change_taken_as_resolved": "0.65 eV"}, "hole barrier": {"bar": "missed, with an error in a change of substrate of 0.80 eV, against a bar of 0.40 and 1.71 for predicting no change", "least_change_taken_as_resolved": "0.8 eV"}}, "failed": {"a barrier's change between two metals on one substrate": "an error of 0.44 eV, against a bar of 0.40 and 0.38 for predicting no change", "work of separation": "an error in a change of 1.04 J/m², against a bar of 0.45 and 0.54 for predicting no change"}}, "known_limit": "Against measurements of liquid metals on crystals with a gap, this method's works of separation did worse than predicting no change. They are those of ideal, clean faces, and can be many times the measured ones, above all on diamond, SiC and nitrides. Our DFT code often warns that a k-mesh, which is shifted off Γ, lacks the crystal's symmetry. For 107 bulk crystals with that warning, the HSE06 gaps were within 0.1 eV of VASP's. Its effect on the slabs is untested.", "warnings": ["Nothing tests whether the two crystals would react, or whether this interface could be grown. Other faces, endings or oxygen contents can give very different values."], "substrate": {"formula": "BaWO4", "space_group": "I4_1/a", "lattice_lengths_A": [5.609, 5.609, 12.56], "face": "(001)", "cells_in_the_ending": 1, "outer_planes_before_relaxing": "O₂, BaW at 1.0 Å, O₂ at 2.0 Å", "hse06_gap_eV": 6.22, "r2scan_rvv10_gap_without_spin_orbit_coupling_eV": 5.19, "spin_orbit_coupling_included": true, "bare_ionisation_energy_eV": 8.03, "bare_electron_affinity_eV": 1.81}, "film": {"formula": "YSe", "space_group": "Fm-3m", "lattice_lengths_A": [5.742, 5.742, 5.742], "face": "(100)", "cells_in_the_ending": 1, "outer_planes_before_relaxing": "YSe, YSe at 2.9 Å", "note": "The lattice lengths are the unstrained crystal's, and the bare levels the strained film's.", "bare_work_function_eV": 2.83}, "fit": "2 cells of YSe(100) on 1 of BaWO₄(001), with [010] along [100], in 31.5 Å² and 56 atoms; the film is strained by −2.3% and −2.3% in the plane and +0.6% along its normal", "values": {"electron_barrier_eV": 0.58, "hole_barrier_eV": 5.64, "work_of_separation_J_per_m2": 0.98, "shortest_distance_across_A": 2.37, "interface_dipole_eV": 0.45}, "standard_errors": {}, "definitions": {"electron_barrier_eV": "The substrate's conduction edge less the Fermi level.", "hole_barrier_eV": "The Fermi level less the substrate's valence edge.", "work_of_separation_J_per_m2": "The energy to part the interface into two relaxed slabs, with the film still strained.", "shortest_distance_across_A": "The shortest distance between an atom of the substrate and one of the film.", "interface_dipole_eV": "How far joining raises the film's levels against the substrate's, from where a common vacuum level puts them."}, "search": ["the learned potential PET-MAD, with D3's dispersion, relaxed 32 placings, and has a work of separation of 1.13 J/m² for this one", "BaWO₄ ends, before relaxing and in one cell of its face, in O₂, BaW at 1.0 Å, O₂ at 2.0 Å", "YSe ends, before relaxing and in one cell of its face, in YSe, YSe at 2.9 Å"], "other_endings": [], "bonding": "shortest distance across 2.37 Å (Y–O, the film's atom first); contacts within 1.17 times their covalent radii and 0.7 Å of both atoms' shortest: Y–O 6.4 per nm² at 2.37 Å, Se–Ba 6.4 per nm² at 3.54–3.55 Å", "structure": {"cell_A": [[5.609, 0.0, 0.0], [0.0, 5.609, 0.0], [0.0, 0.0, 44.8]], "symbols": "O O Ba W O O O O Ba W O O O O Ba W O O O O Ba W O O O O Ba W O O O O Ba W O O Y Se Y Se Y Se Y Se Y Se Y Se Y Se Y Se Y Se Y Se", "substrate_atoms": 36, "positions_from_the_learned_potential_A": [[1.21, 3.6, 6.6], [4.38, 2.01, 6.6], [2.81, 5.61, 7.52], [5.61, 2.8, 7.61], [4.8, 4.11, 8.55], [0.81, 1.49, 8.54], [3.53, 1.51, 9.68], [2.08, 4.1, 9.68], [0.0, 0.0, 10.66], [2.81, 2.8, 10.66], [1.51, 2.09, 11.66], [4.1, 3.52, 11.66], [4.1, 0.72, 12.8], [1.51, 4.89, 12.8], [0.0, 2.8, 13.8], [2.8, 0.0, 13.8], [2.09, 1.3, 14.8], [3.52, 4.31, 14.8], [0.72, 4.31, 15.94], [4.89, 1.3, 15.94], [2.8, 2.8, 16.94], [0.0, 0.0, 16.94], [4.31, 4.89, 17.94], [1.3, 0.72, 17.94], [1.3, 3.52, 19.08], [4.31, 2.09, 19.08], [2.8, 0.0, 19.98], [5.61, 2.81, 20.06], [4.87, 4.09, 21.08], [0.74, 1.52, 21.08], [3.6, 1.56, 22.25], [2.01, 4.05, 22.27], [5.61, 5.61, 23.11], [2.81, 2.8, 23.24], [1.6, 1.9, 24.23], [4.02, 3.69, 24.23], [4.21, 4.21, 37.75], [4.21, 1.4, 38.2], [4.21, 1.4, 35.2], [4.21, 4.2, 35.01], [4.22, 4.21, 32.22], [4.22, 1.4, 32.22], [4.22, 1.39, 29.29], [4.22, 4.2, 29.38], [4.17, 4.09, 26.59], [4.26, 1.28, 26.33], [1.41, 1.4, 37.75], [1.41, 4.21, 38.2], [1.41, 4.2, 35.2], [1.41, 1.4, 35.01], [1.41, 1.4, 32.22], [1.41, 4.21, 32.22], [1.42, 4.2, 29.29], [1.41, 1.39, 29.38], [1.45, 1.5, 26.59], [1.36, 4.31, 26.33]], "relaxed_positions_A": [[1.21, 3.6, 6.6], [4.38, 2.01, 6.6], [2.81, 5.61, 7.52], [5.61, 2.8, 7.61], [4.8, 4.11, 8.55], [0.81, 1.49, 8.54], [3.53, 1.51, 9.68], [2.08, 4.1, 9.68], [0.0, 0.0, 10.66], [2.81, 2.8, 10.66], [1.51, 2.09, 11.66], [4.1, 3.52, 11.66], [4.1, 0.72, 12.8], [1.51, 4.89, 12.8], [0.0, 2.8, 13.8], [2.8, 0.0, 13.8], [2.09, 1.3, 14.8], [3.52, 4.31, 14.8], [0.72, 4.31, 15.94], [4.89, 1.3, 15.94], [2.8, 2.8, 16.94], [0.0, 0.0, 16.94], [4.31, 4.89, 17.94], [1.3, 0.72, 17.94], [1.3, 3.52, 19.08], [4.31, 2.09, 19.08], [2.8, -0.0, 20.09], [5.61, 2.8, 20.08], [4.88, 4.1, 21.06], [0.73, 1.51, 21.06], [3.63, 1.58, 22.23], [1.98, 4.03, 22.24], [5.61, 5.61, 23.18], [2.81, 2.8, 23.24], [1.6, 1.87, 24.2], [4.02, 3.73, 24.2], [4.21, 4.2, 37.74], [4.21, 1.4, 38.19], [4.21, 1.39, 35.19], [4.21, 4.2, 35.0], [4.22, 4.2, 32.21], [4.22, 1.4, 32.21], [4.21, 1.4, 29.17], [4.22, 4.22, 29.39], [4.16, 4.08, 26.54], [4.27, 1.27, 26.21], [1.41, 1.4, 37.74], [1.41, 4.2, 38.19], [1.41, 4.2, 35.19], [1.41, 1.39, 35.0], [1.41, 1.4, 32.21], [1.41, 4.2, 32.21], [1.41, 4.19, 29.17], [1.41, 1.38, 29.39], [1.46, 1.52, 26.54], [1.36, 4.33, 26.21]], "largest_force_eV_per_A": 0.037}, "run_times": ["structure search with the learned potential PET-MAD and D3 (56 atoms): 139 s on 16 vCPUs (AMD EPYC).", "r²SCAN+rVV10 potentials and edges of a bulk crystal in our DFT code (12 atoms): 6 s on 16 vCPUs (AMD EPYC).", "HSE06 band edges of a bulk crystal in our DFT code (12 atoms): 25 s on 16 vCPUs (Intel Xeon).", "r²SCAN+rVV10 relaxation of a slab in our DFT code, 3 runs (20 to 56 atoms): 32 to 87 s each on 16 vCPUs (AMD EPYC).", "r²SCAN+rVV10 single point of a slab in our DFT code, 3 runs (20 to 56 atoms): 15 to 82 s each on 16 vCPUs (AMD EPYC, Intel Xeon)."]}